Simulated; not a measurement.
{"formula": "GdMoN3", "space_group": "C2/c", "property": "orbital make-up of the electronic states", "method": {"name": "r²SCAN, with Löwdin's projections of the states", "program": "our DFT code", "known_error": "In our tests on 61 crystals, our DFT code and VASP agreed within 0.05 eV on a centre and 1 point on a share nine times in ten, but another choice of orbitals often changes a share by 10 to 60% of itself, and typically moves a centre by 0.1 eV, or by 0.3 for an early metal's d and 0.7 for a metal's p."}, "notes": ["Our DFT code projects the states on free atoms' orbitals, made orthogonal by Löwdin's method, and our own script averages over energy, so counts and shares are approximate.", "A shell's centre is the mean energy of the middle 80% of its filled states, over all its element's atoms, and its marks are the means around their 10% and 90% points. Its count includes its share of the bonds, so a formally empty shell has one too.", "What a shell has below the lowest energy that is counted, as in the 2s bands of N, O and F, is left out, so its count can be short.", "r²SCAN puts Gd's filled 4f states about 3 eV too high, and its empty ones too low.", "Energies are from the valence-band top, and states are counted down to −12 eV. A shell may have gaps between its marks, so its centre is a mean and needn't be a level. Weight in a distant band can pull a mark far out, and the centre too.", "The shares of the highest filled and the lowest empty state are means over any states that are degenerate with them. Those within 0.3 eV can differ, since a flatter band nearby can outweigh that state.", "The rest of the states lies in shells that aren't named, such as most elements' outer s, or in no orbital, as between the atoms. Most metals' empty p shells aren't projected on, so their neighbours' counts and shares take in part of that weight.", "The d shell of Gd is wide enough to take in part of the neighbours' states, so its weight in the filled states can be too high.", "These states are calculated without spin–orbit coupling, which would split Gd 4f.", "The remaining notes are on the crystal's structure and ground state.", "The gap in r²SCAN is typically 20 to 30% too narrow, by our tests.", "r²SCAN can choose the wrong magnetic order, or give one to a crystal that really has none."], "values": {"filled_shells": {"Gd 5d": {"electrons_per_atom": 1.3, "centre_eV": -2.39, "lower_mark_eV": -4.0, "upper_mark_eV": -0.8}, "Gd 4f": {"electrons_per_atom": 7.1, "centre_eV": -3.26, "lower_mark_eV": -3.7, "upper_mark_eV": -2.7}, "Mo 4d": {"electrons_per_atom": 3.8, "centre_eV": -3.62, "lower_mark_eV": -4.6, "upper_mark_eV": -2.0}, "N 2p": {"electrons_per_atom": 4.0, "centre_eV": -2.25, "lower_mark_eV": -4.3, "upper_mark_eV": -0.5}}, "shares_within_0.3_eV_of_the_valence_band_top_percent": {"N 2p": 87, "Gd 4f": 4, "Gd 5d": 3, "Mo 4d": 2, "the rest": 4}, "shares_within_0.3_eV_of_the_conduction_band_bottom_percent": {"Mo 4d": 52, "N 2p": 25, "Gd 5d": 11, "Gd 4f": 6, "the rest": 6}, "shares_of_the_highest_filled_state_percent": {"N 2p": 88, "Gd 4f": 6, "Gd 5d": 2, "Mo 4d": 1, "the rest": 3}, "shares_of_the_lowest_empty_state_percent": {"Mo 4d": 57, "N 2p": 21, "Gd 5d": 11, "Gd 4f": 5, "the rest": 6}}, "structure": {"cell": {"a": 10.86, "b": 9.468, "c": 6.19, "beta": 109.45}, "sites": [["Gd", "4e", 0, 0.0885, 0.25], ["Gd", "4e", 0, 0.691, 0.25], ["Mo", "8f", 0.2095, 0.4075, 0.2436], ["N", "8f", 0.112, 0.1128, 0.652], ["N", "8f", 0.1351, 0.2439, 0.1452], ["N", "8f", 0.1424, 0.4841, 0.4728]], "relaxed_in": "r²SCAN", "starting_structure": "a guess, made by putting other elements into another crystal's structure, and relaxing or resizing it with learned potentials"}, "ground_state": {"method": "r²SCAN", "program": "our DFT code", "energy_above_hull_meV_per_atom": 0, "magnetic_order": "ferrimagnetic"}, "notes_on_the_results": {"notes": ["The remaining notes are on the crystal's structure and ground state.", "Its opposed Gd moments are equal, as in an antiferromagnet, and it counts as ferrimagnetic only because no symmetry relates their sites."]}, "run_times": {"this_property": ["Our DFT code, r²SCAN single point with density of states (20 atoms, 80 k-points, 640-point k-mesh for the density of states, spin-polarised): 85 s on 16 vCPUs (AMD EPYC)."]}}